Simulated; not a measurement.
{"material": "amorphous As₄₇Ga₈Si₅Se₃₂Te₈", "family": "chalcogenide glasses", "design": {"Ge": 0, "As": 47, "Sb": 0, "Si": 5, "Ga": 8, "chalcogens": {"Se": 80, "Te": 20}}, "nominal_atomic_percent": {"As": 47, "Ga": 8, "Si": 5, "Se": 32.0, "Te": 8.0}, "method": "One small cell of this glass, which a learned potential quenched from the melt. r²SCAN-D3 in the DFT code relaxed the atoms without spin, in a cell whose volume the potential had set, and HSE06 was run on the result. A gap lies between a cell's highest filled and lowest empty levels at Γ. The gap without tail states leaves about four orbitals per hundred atoms out of each band. The formation energy is from the elements' crystals, with no correction. The quench is many orders of magnitude faster than any real melt's, and the glass has no hydrogen or pores, so a deposited film may be denser or lighter. This composition may crystallise or unmix when it is really melted. In tests r²SCAN-D3 lowered the potential's resting cells by 20 to 75 meV/atom, so the potential's structures are approximate.", "check_against_measurements": "None of these values has been checked against measurements.", "atoms_in_the_cell": {"As": 38, "Ga": 6, "Se": 26, "Si": 4, "Te": 7}, "shows_crystalline_order": false, "formation_energy_ev_per_atom": -0.104, "r2scan_gap_ev": 1.094, "r2scan_gap_without_tail_states_ev": 1.752, "hse06_gap_ev": 1.493, "hse06_gap_without_tail_states_ev": 2.195, "relaxation": {"converged": true, "steps": 19, "energy_change_ev": -2.075, "largest_force_left_ev_per_angstrom": 0.049}, "structure_from_the_learned_potential": {"cubic_cell_side_angstrom": 13.307, "positions_angstrom": {"As": [[11.466, 6.397, 5.585], [13.084, 1.755, 3.889], [2.463, 0.07, 1.544], [0.619, 4.362, 7.451], [0.462, 3.176, 9.617], [1.961, 2.834, 4.262], [3.989, 2.255, 7.055], [12.5, 11.965, 2.977], [12.167, 11.129, 10.799], [2.752, 0.361, 9.974], [1.98, 6.046, 10.416], [9.811, 6.79, 3.796], [4.522, 13.254, 11.709], [12.214, 3.939, 3.155], [2.054, 7.501, 6.501], [3.712, 2.64, 9.556], [0.178, 12.016, 5.282], [7.073, 6.496, 8.997], [0.982, 10.4, 2.399], [12.296, 8.629, 11.021], [2.658, 5.587, 8.052], [8.916, 12.427, 2.726], [13.003, 5.122, 10.924], [1.463, 8.903, 11.241], [5.774, 1.525, 10.261], [6.911, 13.261, 1.494], [13.175, 8.572, 3.698], [0.04, 0.644, 1.737], [7.798, 12.519, 4.977], [9.301, 7.45, 6.119], [0.652, 9.178, 7.706], [8.691, 1.445, 5.628], [12.473, 9.796, 5.774], [8.017, 5.458, 6.881], [3.459, 4.426, 11.546], [2.281, 11.012, 4.429], [1.558, 2.217, 6.656], [7.634, 2.27, 2.103]], "Ga": [[8.82, 2.65, 9.763], [9.091, 11.528, 12.137], [9.775, 12.657, 8.118], [7.5, 7.424, 12.776], [6.047, 7.157, 3.307], [3.663, 8.226, 0.795]], "Se": [[11.321, 11.417, 13.002], [9.435, 10.941, 9.816], [9.811, 1.369, 2.759], [11.894, 0.518, 7.736], [10.953, 4.056, 5.245], [0.035, 4.383, 13.224], [3.224, 13.134, 3.812], [1.367, 7.967, 0.122], [7.822, 9.799, 0.156], [7.994, 0.267, 12.695], [5.478, 11.262, 10.698], [10.563, 1.531, 11.012], [1.003, 1.201, 11.868], [4.307, 10.537, 0.976], [5.125, 7.779, 12.065], [0.985, 4.999, 3.836], [3.78, 6.905, 2.721], [7.94, 1.042, 8.033], [10.359, 4.025, 8.513], [7.105, 8.768, 8.13], [3.835, 9.075, 6.953], [1.252, 11.291, 11.556], [5.842, 6.03, 5.689], [6.558, 9.281, 4.333], [9.465, 11.29, 6.118], [12.214, 7.881, 8.732]], "Si": [[1.861, 3.126, 12.732], [11.661, 2.25, 9.168], [5.861, 8.302, 6.263], [5.675, 10.001, 12.584]], "Te": [[10.764, 8.924, 2.659], [6.576, 2.504, 4.501], [4.035, 13.036, 7.588], [7.004, 3.551, 11.337], [9.011, 6.867, 10.737], [7.551, 5.909, 1.58], [3.38, 2.543, 1.367]]}}, "structure_relaxed_by_dft": {"cubic_cell_side_angstrom": 13.307, "positions_angstrom": {"As": [[11.612, 6.671, 5.788], [0.154, 1.801, 4.097], [2.189, 0.13, 1.338], [0.584, 3.8, 7.14], [0.194, 3.107, 9.411], [2.585, 2.176, 4.391], [4.179, 2.699, 7.437], [12.34, 11.937, 2.879], [12.197, 11.342, 10.905], [2.408, 13.098, 10.716], [1.796, 6.114, 10.114], [10.198, 6.307, 3.791], [4.475, 13.296, 12.135], [13.148, 4.236, 3.641], [2.023, 7.617, 6.39], [3.404, 2.37, 9.744], [13.306, 11.952, 5.171], [6.994, 6.686, 8.865], [0.855, 10.354, 2.224], [12.45, 8.857, 10.953], [2.208, 5.549, 7.757], [8.996, 12.626, 2.888], [12.845, 5.156, 10.586], [1.625, 9.08, 11.109], [5.553, 1.485, 10.466], [6.923, 13.301, 1.669], [13.296, 8.43, 3.484], [13.165, 0.772, 1.916], [7.803, 12.652, 5.097], [9.265, 7.372, 5.836], [0.564, 9.321, 7.492], [8.662, 1.566, 5.792], [12.405, 9.687, 5.518], [7.983, 5.473, 6.782], [3.304, 4.428, 11.132], [2.097, 10.953, 4.307], [2.213, 1.411, 6.735], [7.621, 2.353, 2.161]], "Ga": [[8.633, 2.628, 9.878], [9.127, 11.716, 12.213], [9.633, 12.61, 8.132], [7.504, 7.516, 12.693], [5.962, 7.358, 3.224], [3.691, 8.113, 0.664]], "Se": [[11.319, 11.392, 13.141], [9.613, 10.996, 9.953], [9.847, 1.6, 2.809], [11.657, 0.527, 7.616], [11.768, 4.243, 5.818], [13.197, 4.395, 12.883], [3.229, 12.953, 3.525], [1.504, 7.796, 13.116], [7.788, 9.937, 0.068], [7.922, 0.38, 12.803], [5.292, 11.413, 10.798], [10.45, 1.544, 11.051], [0.795, 1.186, 11.874], [4.322, 10.41, 1.076], [5.179, 7.889, 11.897], [1.992, 4.667, 4.45], [3.829, 6.659, 2.478], [7.775, 0.959, 8.072], [10.05, 4.001, 8.517], [7.226, 8.933, 7.948], [3.84, 8.704, 7.554], [1.311, 11.285, 12.159], [5.886, 6.186, 5.608], [5.992, 9.526, 4.332], [9.403, 11.221, 6.181], [12.162, 8.133, 8.681]], "Si": [[1.782, 3.184, 12.498], [11.377, 2.198, 9.1], [5.726, 8.424, 6.287], [5.613, 10.07, 12.588]], "Te": [[10.907, 8.374, 2.374], [6.536, 2.585, 4.564], [4.483, 0.119, 7.219], [6.765, 3.646, 11.312], [8.927, 6.751, 10.649], [7.756, 6.275, 1.652], [3.252, 2.562, 1.149]]}}, "run_times": ["a learned potential's quench at 0.5 K/ps in LAMMPS, 4 melts to a run, 4 runs (400 atoms): 4,760 to 4,809 s each on 4 vCPUs (Intel Xeon).", "a learned potential's quench of 6 small cells in LAMMPS (81 atoms): 237 s on 4 vCPUs (AMD EPYC).", "r²SCAN-D3 relaxation, 6 runs (79 to 81 atoms): 88 to 478 s each on 16 vCPUs (AMD EPYC, Intel Xeon).", "r²SCAN-D3 single point, 6 runs (79 to 81 atoms): 9 to 26 s each on 16 vCPUs (AMD EPYC, Intel Xeon).", "HSE06 single point, 6 runs (79 to 81 atoms): 22 to 56 s each on 16 vCPUs (AMD EPYC, Intel Xeon)."]}